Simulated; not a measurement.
{"formula": "CaCu2F12", "space_group": "P-4m2", "property": "phonon spectrum", "method": {"name": "harmonic phonons by finite displacements in r²SCAN+rVV10", "program": "Our DFT code for the forces and phonopy 4.13 for the interpolation, with our own scripts for the force constants and sums", "known_error": "In our tests of r²SCAN, 11 of 136 crystals with a measured structure had an imaginary mode, and in 7 crystals whose lowest mode was at 20i to 73i cm⁻¹, VASP's lay within 9 cm⁻¹ of it."}, "notes": ["The force constants are from frozen waves at 6 distinct wavevectors, on a superlattice that is at least 11 Å across.", "The LO–TO splitting is from Born charges and ε∞ found by perturbation theory in our DFT code with r²SCAN.", "The optical frequencies at Γ are without the shift of the longitudinal modes.", "The zone's boundary is listed only where a wave doubles the cell.", "The dispersion's lines are in the reciprocal axes of the conventional cell, and run from Γ up to the wave that doubles the primitive cell. A point with * is interpolated, which is least sure for the lowest branches, and can make a real mode imaginary. At ζ = 0 the longitudinal modes have their shift for that direction.", "A negative frequency is an imaginary one.", "The remaining notes are on the crystal's structure and ground state.", "In our tests on oxides and fluorides of Cu or Ag that is beyond divalent, the gap in r²SCAN+rVV10 was typically 45 to 65% narrower than HSE06's, which may itself be too wide."], "caution": "Some of these results are doubtful; see the notes after them.", "structure": {"cell": {"a": 5.681, "c": 6.094}, "sites": [["Ca", "1a", 0, 0, 0], ["Cu", "2g", 0, 0.5, 0.2513], ["F", "2g", 0, 0.5, 0.5362], ["F", "2g", 0, 0.5, 0.9607], ["F", "8l", 0.211, 0.2721, 0.2427]], "relaxed_in": "r²SCAN+rVV10", "starting_structure": "a guess, made by putting other elements into another crystal's structure, and relaxing or resizing it with learned potentials"}, "values": {"has_imaginary_modes": true, "most_imaginary_frequency_cm-1": -47, "most_imaginary_at": "Γ", "highest_frequency_cm-1": 702, "optical_frequencies_at_gamma_cm-1": [-47, -47, 74, 74, 87, 90, 97, 111, 111, 162, 162, 183, 225, 225, 234, 250, 259, 259, 269, 269, 296, 296, 296, 306, 321, 321, 330, 348, 375, 375, 503, 505, 512, 523, 561, 567, 658, 665, 665, 672, 672, 674], "highest_longitudinal_frequency_at_gamma_cm-1": 702, "frequencies_at_zone_boundary_cm-1": {"X": [-37, 26, 31, 55, 59, 61, 62, 89, 95, 96, 103, 104, 171, 181, 185, 221, 225, 238, 242, 260, 262, 279, 281, 288, 289, 298, 299, 320, 322, 336, 339, 374, 380, 505, 508, 516, 518, 562, 563, 660, 666, 666, 669, 670, 682], "M": [-35, 13, 27, 41, 41, 46, 64, 87, 95, 95, 108, 141, 172, 188, 188, 219, 224, 247, 247, 251, 263, 266, 273, 294, 297, 297, 304, 313, 329, 335, 335, 379, 379, 507, 507, 516, 516, 562, 562, 661, 666, 666, 666, 673, 682], "A": [-30, 32, 51, 51, 62, 66, 73, 75, 99, 99, 108, 114, 181, 181, 181, 218, 219, 249, 249, 254, 259, 271, 282, 290, 297, 297, 298, 314, 323, 338, 338, 375, 379, 507, 507, 516, 516, 562, 562, 661, 664, 675, 678, 678, 679], "R": [-28, 22, 27, 59, 62, 66, 69, 88, 98, 102, 106, 125, 167, 178, 184, 216, 223, 243, 246, 256, 259, 280, 282, 287, 290, 298, 302, 317, 318, 340, 341, 373, 380, 505, 507, 517, 518, 562, 563, 659, 660, 664, 669, 683, 689], "Z": [-27, -27, 42, 42, 54, 67, 67, 89, 96, 97, 103, 103, 162, 162, 204, 220, 220, 237, 247, 258, 258, 275, 275, 294, 294, 300, 304, 320, 320, 341, 347, 373, 373, 503, 504, 516, 521, 562, 565, 664, 664, 671, 671, 688, 688]}, "dispersion_cm-1": {"(ζ, 0, 0)": {"ζ = 0": [-47, -36, 0, 0, 0, 74, 74, 87, 90, 97, 111, 111, 162, 183, 187, 225, 225, 234, 250, 259, 262, 269, 269, 296, 296, 297, 306, 321, 321, 330, 348, 375, 378, 503, 505, 512, 523, 561, 567, 658, 665, 667, 672, 674, 677], "ζ = 1/4*": [-43, -32, 35, 39, 41, 67, 69, 88, 89, 96, 108, 110, 167, 179, 189, 223, 225, 235, 246, 260, 261, 273, 274, 293, 294, 297, 303, 321, 322, 332, 345, 374, 379, 504, 506, 514, 521, 561, 565, 660, 662, 668, 671, 672, 680], "ζ = 1/2": [-37, 26, 31, 55, 59, 61, 62, 89, 95, 96, 103, 104, 171, 181, 185, 221, 225, 238, 242, 260, 262, 279, 281, 288, 289, 298, 299, 320, 322, 336, 339, 374, 380, 505, 508, 516, 518, 562, 563, 660, 666, 666, 669, 670, 682]}, "(ζ, ζ, 0)": {"ζ = 0": [-47, -36, 0, 0, 0, 74, 74, 87, 90, 97, 111, 111, 162, 183, 187, 225, 225, 234, 250, 259, 262, 269, 269, 296, 296, 297, 306, 321, 321, 330, 348, 375, 378, 503, 505, 512, 523, 561, 567, 658, 665, 667, 672, 674, 677], "ζ = 1/24*": [-47, -35, -4, 11, 14, 73, 74, 87, 90, 97, 110, 111, 162, 183, 187, 225, 225, 234, 250, 259, 262, 269, 270, 296, 296, 297, 306, 321, 322, 330, 348, 375, 378, 503, 506, 513, 523, 561, 567, 658, 665, 667, 672, 674, 677], "ζ = 1/4*": [-36, -18, -3, 49, 55, 62, 62, 88, 93, 99, 99, 123, 170, 181, 187, 222, 224, 238, 246, 257, 264, 268, 284, 284, 296, 299, 301, 317, 325, 332, 342, 377, 378, 506, 507, 515, 519, 561, 564, 662, 663, 666, 670, 672, 679], "ζ = 1/2": [-35, 13, 27, 41, 41, 46, 64, 87, 95, 95, 108, 141, 172, 188, 188, 219, 224, 247, 247, 251, 263, 266, 273, 294, 297, 297, 304, 313, 329, 335, 335, 379, 379, 507, 507, 516, 516, 562, 562, 661, 666, 666, 666, 673, 682]}, "(0, 0, ζ)": {"ζ = 0": [-47, -47, 0, 0, 0, 74, 74, 87, 90, 97, 111, 111, 162, 162, 199, 225, 225, 234, 250, 259, 259, 269, 269, 296, 296, 299, 306, 321, 321, 330, 348, 375, 375, 503, 505, 512, 524, 563, 567, 658, 665, 665, 672, 672, 702], "ζ = 1/24*": [-47, -47, 5, 8, 8, 74, 74, 87, 91, 97, 111, 111, 162, 162, 199, 225, 225, 234, 250, 259, 259, 269, 269, 296, 296, 299, 306, 321, 321, 330, 348, 375, 375, 503, 505, 513, 523, 563, 567, 658, 665, 665, 672, 672, 702], "ζ = 1/4*": [-43, -43, 32, 38, 38, 68, 68, 88, 96, 96, 108, 108, 162, 162, 202, 223, 223, 235, 249, 259, 259, 272, 272, 295, 295, 299, 305, 321, 321, 334, 349, 374, 374, 503, 505, 515, 522, 561, 567, 664, 664, 670, 672, 672, 698], "ζ = 1/2": [-27, -27, 42, 42, 54, 67, 67, 89, 96, 97, 103, 103, 162, 162, 204, 220, 220, 237, 247, 258, 258, 275, 275, 294, 294, 300, 304, 320, 320, 341, 347, 373, 373, 503, 504, 516, 521, 562, 565, 664, 664, 671, 671, 688, 688]}}, "density_of_states": {"bin_width_cm-1": 40, "percent_of_modes": [4, 9, 10, 1, 7, 5, 11, 13, 6, 4, 0, 0, 8, 0, 4, 0, 11, 3], "percent_imaginary": 3.0}, "mean_frequency_cm-1": null, "zero_point_energy_meV_per_atom": null, "vibrational_entropy_J_per_K_mol_atoms": null, "isochoric_heat_capacity_J_per_K_mol_atoms": null}, "ground_state": {"method": "r²SCAN+rVV10", "program": "our DFT code", "energy_above_hull_meV_per_atom": 150, "magnetic_order": "none"}, "notes_on_the_results": {"notes": ["There are imaginary modes at 6 of the 6 wavevectors that were calculated. The lowest calculated mode is 47i cm⁻¹ at Γ. It has 86% of its kinetic energy on F and 13% on Ca. F moves furthest. So the crystal would distort at 0 K, unless zero-point motion prevents it. Heat can make such a structure stable, which harmonic phonons can't show.", "The sums over the modes don't count as values, since they need every mode to be real. With every imaginary mode, which is 3.0% of all, taken as a real one of the same size, the sums over the zone give a mean frequency of 307 cm⁻¹, a zero-point energy of 57.0 meV per atom, and at 298 K an entropy of 26.0 and a heat capacity of 20.1 J/(K·mol of atoms). The lowest gap in the spectrum runs from 141 to 162 cm⁻¹."]}, "run_times": {"this_property": ["Our DFT code, r²SCAN+rVV10 single point (15 atoms, 256 k-points): 52 s on 4 vCPUs (Intel Xeon).", "Our DFT code, r²SCAN+rVV10 single point, 61 runs: from 14 s (15 atoms, 256 k-points) to 94 s (30 atoms, 128 k-points) on 16 vCPUs, summing to 48 min.", "Our DFT code, r²SCAN DFPT permittivity and Born charges with their ground state (15 atoms, 192 k-points, further k-points of its own for the field's response): 55 s on 16 vCPUs (Intel Xeon).", "phonopy, phonon spectrum and thermal properties from given force constants (15 atoms): 3 s on 4 vCPUs (AMD EPYC).", "phonopy, phonon density of states from given force constants (15 atoms): 3 s on 4 vCPUs (AMD EPYC).", "phonopy, phonon dispersion from given force constants (15 atoms): 2 s on 4 vCPUs (AMD EPYC).", "Together these used 13 vCPU-hours."]}}